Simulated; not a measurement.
{"formula": "La2Pt4In3Sn", "space_group": "P-4m2", "property": "Bader charges", "method": {"name": "r²SCAN, with Bader's analysis of the density", "program": "our DFT code", "known_error": "In our tests on over 100 crystals, our DFT code's and VASP's mean charges of an element differed by 0.01 e in the median, and by about 0.3 e at most, in perchlorates, where our DFT code's match a calculation with all the electrons."}, "notes": ["Sites are numbered by element in the order of the structure's list, and are given only where an element's atoms differ by 0.05 e or more.", "A Bader charge is not an oxidation state: in a salt it's usually smaller, and in an alloy it also counts how the atoms share the space.", "Our own script averages the atoms' charges, and gives any maximum of the density on a bond between two like atoms of a non-metal or metalloid to those atoms.", "Electrons between the atoms, as in an electride, count as an atom's unless the density has a maximum there.", "The values leave out spin–orbit coupling."], "values": {"mean_charges_e": {"La": 1.68, "Pt": -1.33, "In": 0.51, "Sn": 0.41}, "charges_of_unlike_sites_e": {"Pt1": -1.15, "Pt2": -1.16, "Pt3": -1.5}, "mean_basin_volumes_Å3": {"La": 23.3, "Pt": 26.4, "In": 18.6, "Sn": 21.1}}, "structure": {"cell": {"a": 4.702, "c": 10.372}, "sites": [["La", "2g", 0, 0.5, 0.2376], ["Pt", "1a", 0, 0, 0], ["Pt", "1b", 0.5, 0.5, 0], ["Pt", "2g", 0, 0.5, 0.6263], ["In", "1c", 0.5, 0.5, 0.5], ["In", "2g", 0, 0.5, 0.8774], ["Sn", "1d", 0, 0, 0.5]], "relaxed_in": "r²SCAN", "starting_structure": "a guess, made by putting other elements into a known structure and scaling its cell"}, "ground_state": {"method": "r²SCAN", "program": "our DFT code", "energy_above_hull_meV_per_atom": 51, "magnetic_order": "none"}, "run_times": {"this_property": ["Our DFT code, r²SCAN single point with Bader charges (10 atoms, 384 k-points): 40 s on 4 vCPUs (AMD EPYC)."]}}